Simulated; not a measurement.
{"series": "Pairs of Mg on a site of Si with a defect between the sites in 4H-SiC, at the charge -1", "what_changes": "the partner", "about": "These values are gathered from the members' own records, and the series may have further members that aren't given here. A pair of members is compared in the methods that have both. The methods disagree on it if two put it in opposite orders, each by more than any stated margin, and it's otherwise too close to tell if one is within that margin. Signs are counted likewise. A percentage is null where the mean size is within the margin. Agreement between methods doesn't show that they're right.", "quantities": [{"quantity": "the relaxation volume with the Fermi level tied to the valence band's edge, in Å³", "methods_and_checks": ["Plane-wave PAW DFT, from supercells' stresses, with each method on its own lattice. Against measurements, and as a share of their mean size, HSE06 missed the volumes of 12 dopants in Si, Ge, GaAs and diamond by 20% on average, the pressure shifts of 16 levels in Si, Ge, GaAs and InP by 19%, and the traceless dipoles of 6 defects in Si and diamond by 26%, with every clear sign right. Most of those levels' shifts are largely the band's own. No other host was checked, and so no oxide or nitride."], "members": [{"member": "an interstitial C", "HSE06": 17.6, "DD-r²SCAN": 17.8, "r²SCAN": 17.8}, {"member": "an interstitial F", "HSE06": 16.0, "DD-r²SCAN": 16.0, "HSEsol": 15.6}, {"member": "an interstitial H", "HSE06": 10.1, "DD-r²SCAN": 10.1, "r²SCAN": 10.2}, {"member": "an interstitial O", "HSE06": 16.7, "DD-r²SCAN": 16.7, "r²SCAN": 16.8}], "agreement": {"margin": 0.7, "all methods": {"on_each_member's_sign": {"agree": 4, "disagree": 0}, "on_each_pair's_order": {"agree": 5, "disagree": 0, "too_close_to_tell": 1}}, "DD-r²SCAN against HSE06": {"on_each_member's_sign": {"agree": 4, "disagree": 0}, "on_each_pair's_order": {"agree": 5, "disagree": 0, "too_close_to_tell": 1}, "mean_difference": 0.05, "mean_absolute_difference_as_percent_of_the_mean_size": 0.3, "mean_absolute_difference_in_changes_between_members_as_percent_of_their_mean_size": 2.6}, "r²SCAN against HSE06": {"on_each_member's_sign": {"agree": 3, "disagree": 0}, "on_each_pair's_order": {"agree": 3, "disagree": 0}, "mean_difference": 0.133, "mean_absolute_difference_as_percent_of_the_mean_size": 0.9, "mean_absolute_difference_in_changes_between_members_as_percent_of_their_mean_size": 1.3}}}]}